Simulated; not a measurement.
{"formula": "La4Pd12Ge", "space_group": "Im-3m", "property": "plasma frequency and Fermi velocity", "method": {"name": "r²SCAN", "program": "The DFT code and BoltzTraP2 26.3.1", "known_error": "In our tests on 28 metals, its plasma frequencies missed the measured ones by 13% in the median and were mostly too high, most of all in the magnets Fe and FeSn, at 1.7 and 2.6 times the measured."}, "notes": ["BoltzTraP2 interpolated the bands from 195 irreducible k-points. The sums over the Fermi surface are at 300 K, without spin–orbit coupling. The plasma frequency is Drude's, unscreened. All electrons are taken to have one mean free path λ, which isn't calculated. Correlations that make electrons heavier are left out."], "structure": {"cell": {"a": 8.606}, "sites": [["La", "8c", 0.25, 0.25, 0.25], ["Pd", "12d", 0.25, 0, 0.5], ["Pd", "12e", 0.2893, 0, 0], ["Ge", "2a", 0, 0, 0]], "relaxed_in": "r²SCAN", "starting_structure": "a guess, made by putting other elements into another crystal's structure, and relaxing or resizing it with learned potentials"}, "values": {"plasma_frequency_eV": 3.38, "rms_fermi_velocity_1e5_m_per_s": 5.57, "resistivity_times_mean_free_path_1e-16_ohm_m2": 26.0}, "ground_state": {"method": "r²SCAN", "program": "dft", "energy_above_hull_meV_per_atom": 0, "magnetic_order": "none"}, "notes_on_the_results": {"notes": ["On their own k-mesh, these sums have 0.27 states per eV and atom at the Fermi level."]}, "run_times": {"this_property": ["r²SCAN single point with band energies (17 atoms, 6×6×6 k-mesh, bands at 20 k-points): 28 s on 4 vCPUs (AMD EPYC).", "r²SCAN single point with band energies, 6 runs (17 atoms, 6×6×6 k-mesh): from 13 s (bands at 35 k-points) to 45 s (bands at 320 k-points) on 16 vCPUs (AMD EPYC), summing to 3.2 min.", "BoltzTraP2, band interpolation and Boltzmann transport, 4 runs (17 atoms): from 4 s (5 bands, 20 irreducible k-points) to 6 s (6 bands, 195 irreducible k-points) on 4 vCPUs (Intel Xeon), summing to 20 s.", "Together these used 54 vCPU-minutes."]}}